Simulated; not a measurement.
{"series": "Ag clusters on bare TiC(100)", "what_changes": "the number of atoms", "about": "These values are gathered from the members' own records, and the series may have further members that aren't given here. A pair of members is compared in the methods that have both. The methods disagree on it if two put it in opposite orders, each by more than any stated margin, and it's otherwise too close to tell if one is within that margin. Signs are counted likewise. A percentage is null where the mean size is within the margin. Agreement between methods doesn't show that they're right.", "quantities": [{"quantity": "heaped less flat, for the whole cluster (positive if flat is lower), in eV", "methods_and_checks": ["Slab DFT in our DFT code, on the lowest flat and heaped clusters that a search with learned potentials and DFT found. Each semilocal method relaxed those, and any hybrid's or VASP's values are single points. A positive binding is a gain. One that breaks or much stretches a bond of the slab counts as reacted, and is used only where no other was found, or where most clusters react. A cluster is heaped if an atom sits on top of others, or stands over 1.2 Å above one and clearly further from the slab, so an upright one counts. Any other is called flat, and can be tilted, puckered or even three-dimensional. Either may be a saddle. This method missed our own marks against measurements. In r²SCAN+rVV10, dimers' binding on metals had a median error of 47% (0.09 eV; always guessing the measured median gives 34%), too strong in 6 of 14, with the right sign in 10 of 11 changes over 0.1 eV. Lone atoms' binding, nearly all on metals, had a median error of 26% (0.53 eV; always guessing the measured median gives 15%), too strong in 21 of 26, with the right sign in 48 of 62 changes over 0.1 eV. Whether the flat cluster of six is the lower gave the observed wetting in 50 of 59 pairs, and wrongly said 'wets' in 9 and 'does not wet' in 0, while guessing that metals alone are wetted gets 50. No nitride, silica or passivated face was among these. The search can miss a form's lowest cluster, and the slab, its mesh or a sheet's cell can be too small. A search of twice the effort from another seed, on 25 random pairs whose surface mostly stays intact, ended over 0.1 eV lower for 8 of 129 structures and as much higher for 1 (by at most 1.2 eV, or 11% of that one's binding against free atoms). It found 6 forms that the first hadn't, and missed 3. With a denser mesh (and a metal one layer thicker) or a wider sheet, the binding per atom of 12 clusters of four against free atoms moved by at most 0.09 eV (2%). Heaped less flat moved by at most 0.11 eV (10% of its mean size), but for one case whose new search missed the lowest heap, by 2.0 eV."], "members": [{"member": "2 atoms", "r²SCAN+rVV10": 0.69, "RPBE": 0.04, "PBEsol": 0.6}, {"member": "3 atoms", "r²SCAN+rVV10": 0.06, "RPBE": -0.34, "PBEsol": 0.04}, {"member": "4 atoms", "r²SCAN+rVV10": -0.06, "RPBE": -0.41, "PBEsol": -0.05}, {"member": "5 atoms", "r²SCAN+rVV10": -0.14, "RPBE": -0.17, "PBEsol": -0.19}, {"member": "6 atoms", "r²SCAN+rVV10": -0.23, "RPBE": -0.47, "PBEsol": -0.19}], "agreement": {"margin": 0.05, "all methods": {"on_each_member's_sign": {"agree": 2, "disagree": 1, "too_close_to_tell": 2}, "on_each_pair's_order": {"agree": 7, "disagree": 2, "too_close_to_tell": 1}}, "RPBE against r²SCAN+rVV10": {"on_each_member's_sign": {"agree": 3, "disagree": 1, "too_close_to_tell": 1}, "on_each_pair's_order": {"agree": 8, "disagree": 2}, "mean_difference": -0.334, "mean_absolute_difference_as_percent_of_the_mean_size": 141.5, "mean_absolute_difference_in_changes_between_members_as_percent_of_their_mean_size": 68.6}, "PBEsol against r²SCAN+rVV10": {"on_each_member's_sign": {"agree": 3, "disagree": 0, "too_close_to_tell": 2}, "on_each_pair's_order": {"agree": 9, "disagree": 0, "too_close_to_tell": 1}, "mean_difference": -0.022, "mean_absolute_difference_as_percent_of_the_mean_size": 17.8, "mean_absolute_difference_in_changes_between_members_as_percent_of_their_mean_size": 15.7}}}, {"quantity": "binding of the last atom, against a lone adatom, in eV", "methods_and_checks": ["Slab DFT in our DFT code, on the lowest flat and heaped clusters that a search with learned potentials and DFT found. Each semilocal method relaxed those, and any hybrid's or VASP's values are single points. A positive binding is a gain. One that breaks or much stretches a bond of the slab counts as reacted, and is used only where no other was found, or where most clusters react. A cluster is heaped if an atom sits on top of others, or stands over 1.2 Å above one and clearly further from the slab, so an upright one counts. Any other is called flat, and can be tilted, puckered or even three-dimensional. Either may be a saddle. This method missed our own marks against measurements. In r²SCAN+rVV10, dimers' binding on metals had a median error of 47% (0.09 eV; always guessing the measured median gives 34%), too strong in 6 of 14, with the right sign in 10 of 11 changes over 0.1 eV. Lone atoms' binding, nearly all on metals, had a median error of 26% (0.53 eV; always guessing the measured median gives 15%), too strong in 21 of 26, with the right sign in 48 of 62 changes over 0.1 eV. Whether the flat cluster of six is the lower gave the observed wetting in 50 of 59 pairs, and wrongly said 'wets' in 9 and 'does not wet' in 0, while guessing that metals alone are wetted gets 50. No nitride, silica or passivated face was among these. The search can miss a form's lowest cluster, and the slab, its mesh or a sheet's cell can be too small. A search of twice the effort from another seed, on 25 random pairs whose surface mostly stays intact, ended over 0.1 eV lower for 8 of 129 structures and as much higher for 1 (by at most 1.2 eV, or 11% of that one's binding against free atoms). It found 6 forms that the first hadn't, and missed 3. With a denser mesh (and a metal one layer thicker) or a wider sheet, the binding per atom of 12 clusters of four against free atoms moved by at most 0.09 eV (2%). Heaped less flat moved by at most 0.11 eV (10% of its mean size), but for one case whose new search missed the lowest heap, by 2.0 eV."], "members": [{"member": "2 atoms", "r²SCAN+rVV10": 0.5, "RPBE": 0.36, "PBEsol": 0.47}, {"member": "3 atoms", "r²SCAN+rVV10": 0.96, "RPBE": 1.15, "PBEsol": 1.0}, {"member": "4 atoms", "r²SCAN+rVV10": 0.69, "RPBE": 0.42, "PBEsol": 0.71}, {"member": "5 atoms", "r²SCAN+rVV10": 0.8, "RPBE": 0.47, "PBEsol": 0.84}, {"member": "6 atoms", "r²SCAN+rVV10": 0.95, "RPBE": 0.76, "PBEsol": 0.91}], "agreement": {"margin": 0.05, "all methods": {"on_each_member's_sign": {"agree": 5, "disagree": 0}, "on_each_pair's_order": {"agree": 8, "disagree": 0, "too_close_to_tell": 2}}, "RPBE against r²SCAN+rVV10": {"on_each_member's_sign": {"agree": 5, "disagree": 0}, "on_each_pair's_order": {"agree": 8, "disagree": 0, "too_close_to_tell": 2}, "mean_difference": -0.148, "mean_absolute_difference_as_percent_of_the_mean_size": 28.7, "mean_absolute_difference_in_changes_between_members_as_percent_of_their_mean_size": 99.2}, "PBEsol against r²SCAN+rVV10": {"on_each_member's_sign": {"agree": 5, "disagree": 0}, "on_each_pair's_order": {"agree": 9, "disagree": 0, "too_close_to_tell": 1}, "mean_difference": 0.006, "mean_absolute_difference_as_percent_of_the_mean_size": 4.4, "mean_absolute_difference_in_changes_between_members_as_percent_of_their_mean_size": 19.5}}}, {"quantity": "energy per atom over the bulk metal, in eV", "methods_and_checks": ["Slab DFT in our DFT code, on the lowest flat and heaped clusters that a search with learned potentials and DFT found. Each semilocal method relaxed those, and any hybrid's or VASP's values are single points. A positive binding is a gain. One that breaks or much stretches a bond of the slab counts as reacted, and is used only where no other was found, or where most clusters react. A cluster is heaped if an atom sits on top of others, or stands over 1.2 Å above one and clearly further from the slab, so an upright one counts. Any other is called flat, and can be tilted, puckered or even three-dimensional. Either may be a saddle. This method missed our own marks against measurements. In r²SCAN+rVV10, dimers' binding on metals had a median error of 47% (0.09 eV; always guessing the measured median gives 34%), too strong in 6 of 14, with the right sign in 10 of 11 changes over 0.1 eV. Lone atoms' binding, nearly all on metals, had a median error of 26% (0.53 eV; always guessing the measured median gives 15%), too strong in 21 of 26, with the right sign in 48 of 62 changes over 0.1 eV. Whether the flat cluster of six is the lower gave the observed wetting in 50 of 59 pairs, and wrongly said 'wets' in 9 and 'does not wet' in 0, while guessing that metals alone are wetted gets 50. No nitride, silica or passivated face was among these. The search can miss a form's lowest cluster, and the slab, its mesh or a sheet's cell can be too small. A search of twice the effort from another seed, on 25 random pairs whose surface mostly stays intact, ended over 0.1 eV lower for 8 of 129 structures and as much higher for 1 (by at most 1.2 eV, or 11% of that one's binding against free atoms). It found 6 forms that the first hadn't, and missed 3. With a denser mesh (and a metal one layer thicker) or a wider sheet, the binding per atom of 12 clusters of four against free atoms moved by at most 0.09 eV (2%). Heaped less flat moved by at most 0.11 eV (10% of its mean size), but for one case whose new search missed the lowest heap, by 2.0 eV."], "members": [{"member": "2 atoms", "r²SCAN+rVV10": 1.1, "RPBE": 0.81, "PBEsol": 1.04}, {"member": "3 atoms", "r²SCAN+rVV10": 0.86, "RPBE": 0.49, "PBEsol": 0.78}, {"member": "4 atoms", "r²SCAN+rVV10": 0.81, "RPBE": 0.51, "PBEsol": 0.72}, {"member": "5 atoms", "r²SCAN+rVV10": 0.76, "RPBE": 0.51, "PBEsol": 0.67}, {"member": "6 atoms", "r²SCAN+rVV10": 0.7, "RPBE": 0.47, "PBEsol": 0.62}], "agreement": {"margin": 0.04, "all methods": {"on_each_member's_sign": {"agree": 5, "disagree": 0}, "on_each_pair's_order": {"agree": 4, "disagree": 0, "too_close_to_tell": 6}}, "RPBE against r²SCAN+rVV10": {"on_each_member's_sign": {"agree": 5, "disagree": 0}, "on_each_pair's_order": {"agree": 4, "disagree": 0, "too_close_to_tell": 6}, "mean_difference": -0.288, "mean_absolute_difference_as_percent_of_the_mean_size": 34.0, "mean_absolute_difference_in_changes_between_members_as_percent_of_their_mean_size": 36.7}, "PBEsol against r²SCAN+rVV10": {"on_each_member's_sign": {"agree": 5, "disagree": 0}, "on_each_pair's_order": {"agree": 10, "disagree": 0}, "mean_difference": -0.08, "mean_absolute_difference_as_percent_of_the_mean_size": 9.5, "mean_absolute_difference_in_changes_between_members_as_percent_of_their_mean_size": 7.8}}}]}